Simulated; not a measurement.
{"reaction": "Ru(acac)2(CO) + HI → RuH(acac)2I(CO)", "what": "Oxidative addition in the gas: the metal inserts into the I–H bond of HI.", "abbreviations": {"acac": "acetylacetonate, C5H7O2"}, "about": "One reaction of two uncharged molecules in the gas. The first is a precursor for atomic layer or chemical vapour deposition, a fragment of one or the product of its earlier exchanges, and the other a co-reactant, etchant, by-product or radical that it may meet. Such reactions run where doses overlap, and are only analogues of those on a surface. The reaction was listed by rule, so the same pair may react faster in another way, and its molecules may never have been made. Each is taken as a monomer, though some, such as BH3 and many of Al's, dimerise. Formulas show which atoms are joined, and no multiple bonds.", "method": {"program": "PySCF 2.15.1, in Gaussian basis sets with density fitting. Elements beyond Kr have scalar-relativistic core potentials, and lighter ones no relativity.", "search": "The learned potential OrbMol-v2 searched each molecule's shapes, conformers and spins. It sought the path from random guesses with the bonds half made, and by drawing the free molecules together, and followed each saddle down on both sides. Isomers of one complex are taken to interconvert freely.", "structures": "The lowest few forms of each molecule and the lowest path's saddles were relaxed in ωB97X-D3(BJ), in def2-TZVP with def2-SVP on C and H. So were that path's intermediates, and the reactants' complex and the deepest one where the potential binds them by over 34 kJ/mol, in one whole spin. That functional also gave the harmonic vibrations (by finite differences), the dipoles, the Mayer bond orders and the Hirshfeld charges, whose free atoms are spherical, spin-restricted Hartree–Fock ones.", "energies": "Single points on those structures in def2-TZVPD, with no counterpoise correction. ωB97M-V is the main method, and each molecule has the spin that is lowest in it. Open shells are unrestricted, and so is a singlet saddle, pair's complex or molecule with a partly filled d shell, where ωB97X-D3(BJ) finds that lower. Those states were tested for stability only in that functional, from which the others start. The d⁰ molecules of Cr, Ru and Os were tested too, unless a doubt says otherwise, but are taken as open shells only where all four functionals prefer that by 8 kJ/mol or more, since exact exchange favours it. Other singlet molecules are restricted and untested. r²SCAN has no exact exchange, and usually puts barriers too low. Spin–orbit coupling is left out, but for the levels of free O, OH and halogen atoms, which are from separate first-order PBE0 runs in our DFT code.", "thermal_terms": "Ideal gases at 1 bar, of rigid rotors with unscaled harmonic vibrations, each in one conformer. The entropy of modes under about 100 cm⁻¹ is damped by Grimme's formula. All the methods share these terms.", "rates": "Transition-state theory from the free reactants over each saddle, with Eckart's tunnelling. That is in series with their meeting, as hard spheres 5 Å across, and with the products' parting, by detailed balance with such a meeting (or for a single product, with its falling apart at kT/h). They're forward rates, in the limit of high pressure, with any complex in a steady state. An error of 10 kJ/mol changes one eightfold at 300 °C. The shared entropies' error can be tenfold too, and isn't in the spread."}, "known_errors": ["Against measurements on small molecules, ωB97M-V missed three of our five marks. Its reaction enthalpies are off by 7 kJ/mol on average (8%) in 27 cases with no transition metal, which passed, and by 20 (24%) in 14 with one, which missed. Its 16 rates of abstraction are off threefold on average, which passed. Its 12 other rates are off twentyfold, and their changes between like cases by 106%, which missed. The worst are its only two of transition metals: Ti(NMe2)4 with NH3 is ten million times too slow, for no known reason, and Fe(CO)4 with H2, which changes spin, 20,000 times too fast. Its 20 activation energies are off by 7 kJ/mol (42%), which missed. In that order CCSD(T), which lacks that Ti case, is off by 6%, 16%, elevenfold, eightfold and 21%. Four more cases have no calculated rate. Nearly all the rates are of silanes and germanes, and none is of Mo, W, Ru, Rh or Ir, nor of an exchange between centres, a silylation, an addition to an oxo or a transfer of O.", "In 47 random cases with a rate, most of them small, a separate search from other random starts gave one over ten times higher in 1 (2%), by 300,000 times, and over ten times lower in 2.", "DFT refines only the potential's lowest saddle for a stage, unless that fails. "], "molecules": {"Ru(acac)2(CO)": {"spin": "singlet", "charges_e": ["Ru +0.49"], "dipole_D": 1.75, "symmetry_number": 2}, "HI": {"spin": "singlet", "reacting_bonds": ["I–H 1.61 Å, order 0.99"], "charges_e": ["I -0.06"], "dipole_D": 0.51, "symmetry_number": 1}, "RuH(acac)2I(CO)": {"spin": "singlet", "reacting_bonds": ["Ru–I 2.66 Å, order 0.94", "Ru–H 1.60 Å, order 0.66"], "charges_e": ["Ru +0.47"], "dipole_D": 5.39, "symmetry_number": 1}}, "the_parted_bond_in_the_product": "I–H 3.78 Å, order 0.00", "reaction_enthalpy_at_298_K_kJ_mol": {"ωB97M-V": 0.4, "PW6B95-D3(BJ)": 0.5, "PBE0-D3(BJ)": -9.3, "r²SCAN-D4": -30.1, "range": "30.6 kJ/mol, 304% of their mean size", "signs": "too near zero to tell"}, "of_which_zero_point_kJ_mol": 10.5, "reaction_entropy_at_298_K_J_mol_K": -148.4, "ωB97M-V_reaction_free_energy_at_1_bar_kJ_mol": {"100 °C": 56.2, "200 °C": 71.5, "300 °C": 86.9, "400 °C": 102.2}, "paths": [{"whole_spin": "singlet", "tries": 248, "path": "The lowest found. A lower one may exist.", "stages": [{"imaginary_mode_cm-1": "556i", "enthalpy_over_the_free_reactants_at_298_K_kJ_mol": {"ωB97M-V": -30.0, "PW6B95-D3(BJ)": -24.2, "PBE0-D3(BJ)": -23.8, "r²SCAN-D4": -35.1, "range": "11.3 kJ/mol, 40% of their mean size", "signs": "agree"}, "of_which_zero_point_kJ_mol": 1.9, "entropy_at_298_K_J_mol_K": -136.6, "parting": ["I–H 1.64 Å, order 0.83"], "forming": ["Ru–I 2.82 Å, order 0.52", "Ru–H 2.21 Å, order 0.09"], "charge_on_the_first_reactants_atoms_e": -0.13, "structure_Å": "Ru 0.00 0.00 0.00; C 2.18 3.37 -1.68; H 1.40 3.78 -2.34; H 2.74 4.20 -1.23; H 2.86 2.76 -2.30; C 1.53 2.47 -0.65; O 0.89 1.49 -1.13; C 1.67 2.79 0.72; H 2.26 3.67 0.96; C 1.10 2.10 1.80; C 1.34 2.60 3.20; H 1.94 3.52 3.22; H 1.86 1.82 3.77; H 0.38 2.78 3.70; O 0.35 1.06 1.74; C 3.84 -1.83 -0.27; H 3.82 -2.40 0.68; H 4.33 -2.43 -1.05; H 4.42 -0.91 -0.09; C 2.43 -1.44 -0.64; O 1.85 -0.72 0.24; C 1.89 -1.89 -1.85; H 2.54 -2.50 -2.48; C 0.60 -1.60 -2.36; C 0.21 -2.15 -3.72; H -0.71 -2.73 -3.62; H 1.00 -2.77 -4.17; H 0.00 -1.30 -4.39; O -0.30 -0.92 -1.79; C -0.75 -1.41 0.94; O -1.20 -2.30 1.51; I -2.47 1.29 -0.42; H -1.48 1.38 0.88"}, {"saddle_between": "an intermediate with both the old and the new bonds and the product, by descents on the potential, whose saddle is like this one", "imaginary_mode_cm-1": "258i", "enthalpy_over_the_free_reactants_at_298_K_kJ_mol": {"ωB97M-V": 20.3, "PW6B95-D3(BJ)": 20.4, "PBE0-D3(BJ)": 9.9, "r²SCAN-D4": -11.7, "range": "32.1 kJ/mol, 206% of their mean size", "signs": "differ"}, "of_which_zero_point_kJ_mol": 8.2, "entropy_at_298_K_J_mol_K": -155.6, "parting": ["I–H 3.04 Å, order 0.00"], "forming": ["Ru–I 2.64 Å, order 1.06", "Ru–H 1.61 Å, order 0.60"], "other_bonds_between_the_two": ["C–H 1.41 Å, order 0.33"], "charge_on_the_first_reactants_atoms_e": 0.25, "structure_Å": "Ru 0.00 0.00 0.00; C 3.54 -2.17 -1.18; H 3.13 -2.53 -2.14; H 4.14 -2.97 -0.72; H 4.18 -1.30 -1.40; C 2.40 -1.74 -0.30; O 1.77 -0.72 -0.73; C 2.12 -2.45 0.88; H 2.73 -3.31 1.11; C 1.14 -2.06 1.80; C 0.97 -2.81 3.09; H 0.98 -2.10 3.93; H 1.75 -3.57 3.24; H -0.02 -3.29 3.08; O 0.35 -1.07 1.66; C -2.97 1.37 2.76; H -3.78 1.58 2.05; H -2.98 2.13 3.56; H -3.17 0.38 3.20; C -1.66 1.32 2.03; O -1.66 0.48 1.06; C -0.60 2.14 2.44; H -0.80 2.80 3.28; C 0.69 2.19 1.88; C 1.71 3.15 2.45; H 1.30 3.75 3.27; H 2.06 3.81 1.65; H 2.57 2.58 2.81; O 1.12 1.48 0.91; C 0.10 0.76 -1.69; O 0.28 1.16 -2.74; I -1.27 -2.05 -1.06; H -0.99 0.97 -0.82"}], "lowest_complexes_found": [{"what": "the reactants' complex", "enthalpy_over_the_free_reactants_at_298_K_kJ_mol": {"ωB97M-V": -53.7, "PW6B95-D3(BJ)": -44.8, "PBE0-D3(BJ)": -45.6, "r²SCAN-D4": -53.6, "range": "8.9 kJ/mol, 18% of their mean size", "signs": "agree"}, "entropy_at_298_K_J_mol_K": -130.8, "parting": ["I–H 1.61 Å, order 0.95"], "forming": ["Ru–I 2.65 Å, order 0.61", "Ru–H 3.25 Å, order 0.00"], "charge_on_the_first_reactants_atoms_e": -0.23}, {"what": "an intermediate with both the old and the new bonds", "enthalpy_over_the_free_reactants_at_298_K_kJ_mol": {"ωB97M-V": -38.8, "PW6B95-D3(BJ)": -35.9, "PBE0-D3(BJ)": -41.9, "r²SCAN-D4": -59.0, "range": "23.1 kJ/mol, 53% of their mean size", "signs": "agree"}, "entropy_at_298_K_J_mol_K": -143.4, "parting": ["I–H 1.80 Å, order 0.51"], "forming": ["Ru–I 2.73 Å, order 0.68", "Ru–H 1.69 Å, order 0.44"], "charge_on_the_first_reactants_atoms_e": 0.02}]}], "rates": {"°C": [100, 200, 300, 400], "log10_rate_constant_cm3_per_molecule_and_s": {"ωB97M-V": [-17.4, -16.6, -16.1, -15.7], "PW6B95-D3(BJ)": [-17.4, -16.6, -16.1, -15.7], "PBE0-D3(BJ)": [-15.9, -15.5, -15.2, -14.9], "r²SCAN-D4": [-12.9, -13.1, -13.2, -13.3], "range": [4.5, 3.5, 2.9, 2.4]}, "ωB97M-V_log10_chance_per_collision": [-7.7, -7.0, -6.6, -6.2], "ωB97M-V_limited_at_300_°C_by": "a saddle", "ωB97M-V_tunnelling_factor_at_the_highest_saddle": [1.0, 1.0, 1.0, 1.0]}, "doubts": ["A single product has to lose its energy in collisions, so at a reactor's low pressure the rate can be far lower, or the product may fall apart in another way.", "Some of these results are doubtful; see the notes after them."], "notes_on_the_results": {"doubts": ["In ωB97X-D3(BJ) RuH(acac)2I(CO) has a singlet form at least 28 kJ/mol lower, in which a new H–I bond has formed, so it may not last."]}, "run_times": ["search over shapes, conformers and spins, with the learned potential OrbMol-v2, 2 runs (31 to 33 atoms): 160 to 200 s each on 16 vCPUs (AMD EPYC).", "ωB97X-D3(BJ) relaxations and vibrations, and single points in four functionals, in PySCF (31 atoms): 7,491 s on 16 vCPUs (Intel Xeon).", "search over shapes, conformers and spins, with the learned potential OrbMol-v2 (2 atoms): 7 s on 4 vCPUs (Intel Xeon).", "ωB97X-D3(BJ) relaxations and vibrations, and single points in four functionals, in PySCF (2 atoms): 11 s on 4 vCPUs (AMD EPYC).", "ωB97X-D3(BJ) relaxations and vibrations, and single points in four functionals, in PySCF (33 atoms): 8,647 s on 32 vCPUs (Intel Xeon).", "search for a reaction's path, with the learned potential OrbMol-v2, 2 runs (33 atoms): 1,004 to 1,607 s each on 16 vCPUs (Intel Xeon).", "ωB97X-D3(BJ) saddle search and vibrations, and single points in four functionals, in PySCF, 2 runs (33 atoms): 4,855 to 7,178 s each on 32 vCPUs (AMD EPYC).", "ωB97X-D3(BJ) relaxation of a complex, its vibrations, and single points in four functionals, in PySCF, 2 runs (33 atoms): 7,162 to 8,490 s each on 32 vCPUs (AMD EPYC)."]}